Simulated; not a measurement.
{"formula": "Ba4YRe2O12", "space_group": "R-3m", "property": "Bader charges", "method": {"name": "r²SCAN, with Bader's analysis of the density", "program": "our DFT code", "known_error": "In our tests on over 100 crystals, our DFT code's and VASP's mean charges of an element differed by 0.01 e in the median, and by about 0.3 e at most, in perchlorates, where our DFT code's match a calculation with all the electrons."}, "notes": ["Sites are numbered by element in the order of the structure's list, and are given only where an element's atoms differ by 0.05 e or more.", "A Bader charge is not an oxidation state: in a salt it's usually smaller, and in an alloy it also counts how the atoms share the space.", "Our own script averages the atoms' charges, and gives any maximum of the density on a bond between two like atoms of a non-metal or metalloid to those atoms.", "Electrons between the atoms, as in an electride, count as an atom's unless the density has a maximum there.", "The values leave out spin–orbit coupling.", "The remaining notes are on the crystal's structure and ground state.", "Without a U, r²SCAN can turn an insulating oxide or halide with moments into a metal.", "r²SCAN can give a metal moments that are too large, or that the real one lacks, and can choose the wrong order."], "caution": "The crystal's structure or ground state is in some doubt; see the notes after the results.", "structure": {"cell": {"a": 5.833, "c": 28.207}, "sites": [["Ba", "6c", 0, 0, 0.134], ["Ba", "6c", 0, 0, 0.2885], ["Y", "3a", 0, 0, 0], ["Re", "6c", 0, 0, 0.4219], ["O", "18h", 0.1536, 0.8464, 0.6212], ["O", "18h", 0.1562, 0.8438, 0.455]], "relaxed_in": "r²SCAN", "starting_structure": "a guess, made by putting other elements into another crystal's structure, and relaxing or resizing it with learned potentials"}, "values": {"mean_charges_e": {"Ba": 1.62, "Y": 2.19, "Re": 2.96, "O": -1.22}, "charges_of_unlike_sites_e": {"O1": -1.31, "O2": -1.12}, "mean_basin_volumes_Å3": {"Ba": 22.3, "Y": 11.7, "Re": 8.9, "O": 13.2}}, "ground_state": {"method": "r²SCAN", "program": "our DFT code", "energy_above_hull_meV_per_atom": 0, "magnetic_order": "ferromagnetic"}, "notes_on_the_results": {"notes": ["The remaining notes are on the crystal's structure and ground state.", "The Re ions lie on a symmetry axis and, by a rough count from the net moment, may have their d level partly filled. Uniform strains that split it led to no clearly lower state, but no run started from a Jahn–Teller distortion that alternates from ion to ion. So r²SCAN could have missed a gap that needs such a distortion, or an order of the orbitals or charges.", "The ground state's Fermi level lies about 0.2 eV above a gap of about 2.4 eV, with 1 electron between them for every 19 atoms.", "Spin–orbit coupling takes the ground state's density of states at the Fermi level from 0.28 to 0.33 per eV per atom."]}, "run_times": {"this_property": ["Our DFT code, r²SCAN single point with Bader charges (19 atoms, 392 k-points, spin-polarised): 61 s on 16 vCPUs (Intel Xeon)."]}}